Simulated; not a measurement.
{"film": "amorphous Ga–Zn oxide (Ga:Zn = 2:1)", "defect": "one added F", "series": "Added F atoms in amorphous Ga–Zn oxide (Ga:Zn = 2:1), from site to site", "method": "Plane-wave PAW DFT in our DFT code, at the one k-point (¼, ¼, ¼) and at the film's own fixed lattice. r²SCAN found the structures, with the middle of a smooth cutoff at 330 eV in the searches and then at 540 eV. HSE06, DD-PBE0 and HISS are single points at those structures, at 510 eV. DD-PBE0 has 1/ε∞ = 0.313 of exact exchange, by the film's calculated ε∞, and HISS is a double range-separated hybrid. An even number of electrons was relaxed without spin, and then tested for a lower magnetic state in r²SCAN, but not in the hybrids. \"HSE06, relaxed\" is no single point, but has each structure converged again in HSE06. At each charge DFT relaxed starting structures about the site. Where a first round of those gave a form of the wanted sort, with an even number of electrons, a learned potential proposed more. The lowest form of that sort was taken, which needn't be the lowest in the cell. Where hops were searched, it then settled, step by step, into any lower minimum that it reaches with its charge kept, either over less than 0.2 eV or, if that minimum is no hop away, by a way no higher than its lowest hop. The film wasn't annealed about it. Only the ion F⁻ was searched, between the film's atoms or in the place of an O that it pushes out. The first starts lay within about 3.5 Å of the chosen O, and were followed wherever they relaxed to. A hop moves the defect by over 1.5 Å, or changes which anions are bonded to each other. It keeps its charge all the way, and in r²SCAN has a barrier back of at least 0.15 eV. Ways on which the charge leaves for a band weren't aimed at, and don't count. A move of under 2.5 Å counts only if the ion both loses a metal and gains one. Changing places with an O was hardly searched. A hop may only cross the void that it's in, and leaving that can take several times as much, so the lowest doesn't show how mobile it is. A hop's barrier is r²SCAN's highest saddle over the start, with no zero-point energy or correction for images. Where it has several, those within 0.1 eV of that one were tested too, and some lower ones, as where its prefactor is large. Its rate adds the waiting time over any of them that lengthens the wait by a quarter or more in some method. An untested one may still be the slowest. A rate is along that one way, and counts no time in any minimum but the start. A hop's end may fall further. A single hop may be undone, so these aren't the activation energies of diffusion. Climbing-image nudged elastic bands (NEBs) ran towards the likeliest neighbouring minima. A saddle was sought at each hump, and any that converged was relaxed down both sides, until saddles, or NEBs with no hump, joined the two ends, or a few rounds had run. The lowest hops found are given, with each sort of end in turn. Rates are from harmonic transition-state theory with quantum modes and no thermal expansion, times Skodje and Truhlar's tunnelling factor for a parabolic barrier. A prefactor is one saddle's rate divided by exp(−barrier/kT), so it includes the zero-point energy, which the barrier leaves out. Every method's rate has r²SCAN's prefactor, in which any other mode within 15 cm⁻¹ of zero counts as 15. The modes are the whole cell's, at the lower cutoff. Structures and charges are r²SCAN's. A way that was still unjoined after a few rounds of NEBs was dropped, unless those put it under every joined hop, in which case more were run. In, Ga and Zn count as bonded to O, F or N within 2.65, 2.35 and 2.5 Å, and to Cl within 0.35 more. Two anions are bonded within 2.1 Å, or 2.3 with Cl. A metal's count of O leaves out an added O₂. Its bond to O is broken or made if it passes that length by 0.15 Å on both sides.", "film's_making": "The film is modelled by 8 cubic, periodic and stoichiometric cells of 168 atoms, with no surface and no hydrogen of their own. A learned potential cooled each from a melt, at 10 K/ps from 1,900 to 700 K, at no pressure. r²SCAN relaxed the cells to zero pressure, though a cube keeps a shear stress of about 1 GPa, and aged them: it put a vacancy (neutral, and +2) or a proton at each O, or a hydride beside each metal atom, relaxed, undid that and relaxed again, and kept any form that was over 0.04 eV lower with no O–O or metal–metal bond. A wider search can still find lower ones. A sputtered or ALD film isn't made so, and its structure may differ.", "known_errors": "At 14 sites of seven such defects in two compositions, r²SCAN's search was repeated with about twice the starts and paths. Two, of F and Cl in an O's place, found lower starts and hadn't ended. Of the others' 14 lowest barriers, eight stayed within 0.05 eV, and six fell, by 3 to 23%, so a lower hop is often missed. Converged again in cells four times as large, in r²SCAN at the lower cutoff, 13 barriers moved by 0.06 eV (root mean square; 4% of their mean), and one of them by about 20%. Another, which moves 26 atoms, didn't converge there. At the same structures, 94 r²SCAN barriers, none of them O₂'s, differed in VASP by 0.05 eV (root mean square; 4% of their mean), and the oxide ion's by 9%. Against the RPA at the same structures, 131 barriers of F, Cl, N₂ and the oxide ion differed by 8% in r²SCAN, 4% in HSE06, 5% in DD-PBE0 and 14% in HISS (root mean squares, over their mean of 1.3 eV). These defects' prefactors weren't tested, and nor was the harmonic approximation.", "lab_check": "We know of no measured barrier or rate that is surely this defect's, so these values are unchecked.", "cell": {"atoms": "Ga48 Zn24 O96", "side_Å": 12.84, "film's_density_g/cm³": 5.08}, "site": "cell 6, site 79, an O that was chosen at random, apart from its cell's others", "charges": [{"charge": "−1", "start": {"it_is": "a fluoride ion", "its_anions": [{"atom": "F", "its_metals_(and_how_many_O_each_has)": "Ga at 2.05 Å (4 O), Ga at 2.05 Å (4 O)", "Bader_charge_e": -0.81}]}, "search": "21 relaxations at neighbouring places, 14 NEBs and 21 saddles, some of which may be the same", "hops": [{"hop": "F moves to another place", "its_move_Å": 3.89, "its_metals": {"kept": "none", "lost": "Ga2", "gained": "Ga2"}, "saddles_on_the_way": 1, "film's_change": {"furthest_move": "F by 3.89 Å", "move_over_0.5_Å": "1 F"}, "saddle": {"its_unstable_mode_moves_most": "F", "its_anions": [{"atom": "F", "its_metals_(and_how_many_O_each_has)": "Ga at 1.84 Å (4 O)", "Bader_charge_e": -0.81}], "atoms_within_3.5_Å_of_the_moving_F_xyz": "F 0.00 0.00 0.00; Ga 1.33 1.16 0.53; O -1.81 0.22 -1.62; O 1.89 -0.41 1.56; O 0.51 2.47 -0.70; Ga -1.06 1.93 -1.53; Ga -0.55 -0.74 -2.62; Ga 1.70 -2.18 1.03; Zn -2.87 -0.68 -0.28; O 0.76 1.92 2.16; Ga 0.56 -0.60 2.92; O 1.25 -2.75 -0.63; O 1.30 -0.70 -2.78; O 0.50 -2.39 2.42; O -1.11 0.27 3.28", "imaginary_wavenumber_cm⁻¹": 96}, "end": {"it_is": "a fluoride ion", "its_anions": [{"atom": "F", "its_metals_(and_how_many_O_each_has)": "Ga at 1.98 Å (4 O), Ga at 2.04 Å (4 O)", "Bader_charge_e": -0.8}]}, "end_over_the_start_eV": {"r²SCAN": 0.03, "HSE06": 0.03, "DD-PBE0": 0.05, "HISS": 0.11, "HSE06, relaxed": 0.03}, "barrier_eV": {"r²SCAN": 0.73, "HSE06": 0.74, "DD-PBE0": 0.78, "HISS": 0.86, "HSE06, relaxed": 0.75}, "barrier's_range_across_methods": {"eV": 0.13, "percent_of_their_mean": 17}, "zero-point_change_eV": -0.02, "rates": {"100 °C": {"prefactor_THz": 9.1, "log10_of_the_rate_per_second": {"r²SCAN": 3.1, "HSE06": 2.9, "DD-PBE0": 2.4, "HISS": 1.3, "HSE06, relaxed": 2.9}, "range_in_decades": 1.8}, "250 °C": {"prefactor_THz": 8.6, "log10_of_the_rate_per_second": {"r²SCAN": 5.9, "HSE06": 5.8, "DD-PBE0": 5.4, "HISS": 4.6, "HSE06, relaxed": 5.8}, "range_in_decades": 1.3}, "400 °C": {"prefactor_THz": 8.4, "log10_of_the_rate_per_second": {"r²SCAN": 7.5, "HSE06": 7.4, "DD-PBE0": 7.0, "HISS": 6.5, "HSE06, relaxed": 7.3}, "range_in_decades": 1.0}}}, {"hop": "F moves to another place", "its_move_Å": 3.74, "its_metals": {"kept": "none", "lost": "Ga2", "gained": "Ga2"}, "saddles_on_the_way": 1, "film's_change": {"furthest_move": "F by 3.74 Å", "move_over_0.5_Å": "1 F and 1 O"}, "saddle": {"its_unstable_mode_moves_most": "F", "its_anions": [{"atom": "F", "its_metals_(and_how_many_O_each_has)": "Ga at 1.93 Å (4 O), Zn at 2.35 Å (4 O)", "Bader_charge_e": -0.81}], "atoms_within_3.5_Å_of_the_moving_F_xyz": "F 0.00 0.00 0.00; Ga 1.20 0.49 1.43; Zn -1.83 0.47 -1.40; O -2.48 -0.64 0.04; O 2.44 0.83 -0.08; O -0.30 1.57 2.08; O 1.88 -1.27 1.34; Ga -1.65 -2.23 -0.08; O -0.38 1.29 -2.48; Ga 2.64 -1.03 -0.29; O 2.13 -1.54 -1.96; O -0.67 -2.97 1.25; O -0.86 -2.71 -1.71", "imaginary_wavenumber_cm⁻¹": 52}, "end": {"it_is": "a fluoride ion", "its_anions": [{"atom": "F", "its_metals_(and_how_many_O_each_has)": "Ga at 2.06 Å (4 O), Ga at 2.06 Å (4 O)", "Bader_charge_e": -0.82}]}, "end_over_the_start_eV": {"r²SCAN": 0.54, "HSE06": 0.59, "DD-PBE0": 0.64, "HISS": 0.73, "HSE06, relaxed": 0.59}, "barrier_eV": {"r²SCAN": 0.85, "HSE06": 0.9, "DD-PBE0": 0.96, "HISS": 1.06, "HSE06, relaxed": 0.9}, "barrier's_range_across_methods": {"eV": 0.22, "percent_of_their_mean": 23}, "zero-point_change_eV": -0.05, "rates": {"100 °C": {"prefactor_THz": 27.0, "log10_of_the_rate_per_second": {"r²SCAN": 2.0, "HSE06": 1.3, "DD-PBE0": 0.4, "HISS": -0.9, "HSE06, relaxed": 1.2}, "range_in_decades": 2.9}, "250 °C": {"prefactor_THz": 21.0, "log10_of_the_rate_per_second": {"r²SCAN": 5.2, "HSE06": 4.6, "DD-PBE0": 4.1, "HISS": 3.1, "HSE06, relaxed": 4.6}, "range_in_decades": 2.1}, "400 °C": {"prefactor_THz": 19.0, "log10_of_the_rate_per_second": {"r²SCAN": 6.9, "HSE06": 6.5, "DD-PBE0": 6.1, "HISS": 5.3, "HSE06, relaxed": 6.5}, "range_in_decades": 1.6}}}], "barriers_of_the_other_hops_that_were_found,_in_r²SCAN_at_the_lower_cutoff_eV": [1.22, 1.29, 1.41, 1.8]}], "note_on_the_runs": "A run of rough relaxations has up to four, with the time of all and the steps of the longest.", "run_times": ["rough r²SCAN relaxations of a search, in our DFT code, 6 runs (169 atoms): 167 to 544 s each on 4 vCPUs (AMD EPYC, AMD EPYC 9755).", "rough r²SCAN bands, with their saddles and descents, in our DFT code, 14 runs (169 atoms): 986 to 6,238 s each on 4 vCPUs (AMD EPYC, AMD EPYC 9755, Intel Xeon).", "r²SCAN saddle search and single point, in our DFT code, 2 runs (169 atoms): 236 to 247 s each on 8 vCPUs (AMD EPYC).", "single points in HSE06, DD-PBE0, HISS, with the search for lower states, in our DFT code, 4 runs (169 atoms): 39 to 40 s each on one H100.", "HSE06 saddle search and single point, in our DFT code, 2 runs (169 atoms): 24 to 26 s each on one H100.", "r²SCAN relaxation and single point, in our DFT code, 2 runs (169 atoms): 189 to 549 s each on 8 vCPUs (AMD EPYC, Intel Xeon).", "HSE06 relaxation and single point, in our DFT code, 2 runs (169 atoms): 21 s each on one H100.", "the whole cell's rough r²SCAN force constants, by finite differences, in our DFT code, 3 runs (169 atoms): 196 to 200 s each on one H100."]}